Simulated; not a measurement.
{"material": "amorphous As₁₃Sb₁₀Se₇₇", "family": "chalcogenide glasses", "design": {"Ge": 0, "As": 13, "Sb": 10, "Si": 0, "Ga": 0, "chalcogens": {"Se": 100}}, "nominal_atomic_percent": {"As": 13, "Sb": 10, "Se": 77.0}, "method": "One small cell of this glass. Two learned potentials were used, both NEPs fitted to r²SCAN-D3. The second is the first, fitted further with 1,739 structures of Sb with S, Se or Te. The second quenched this cell from the melt, at the density of its own larger glasses. The first's quench, which is also among the runs, only gave the glass's own record its density. r²SCAN-D3 in the DFT code relaxed the atoms without spin, with the volume held, and HSE06 was run on the result. A gap lies between a cell's highest filled and lowest empty levels at Γ. The gap without tail states leaves about four orbitals per hundred atoms out of each band. The formation energy is from the elements' crystals, with no correction. The quench is many orders of magnitude faster than any real melt's, and the glass has no hydrogen or pores, so a deposited film may be denser or lighter. This composition may crystallise or unmix when it is really melted. The potentials' structures are approximate, which can leave the gaps a little too narrow, and the second's haven't been compared with measurements. No glass with Sb and without Ge was compared with measurements.", "check_against_measurements": "None of these values has been checked against measurements.", "atoms_in_the_cell": {"As": 10, "Sb": 8, "Se": 61}, "shows_crystalline_order": false, "formation_energy_ev_per_atom": -0.009, "r2scan_gap_ev": null, "r2scan_gap_without_tail_states_ev": 1.667, "hse06_gap_ev": null, "hse06_gap_without_tail_states_ev": 2.207, "relaxation": {"converged": true, "largest_force_left_ev_per_angstrom": 0.041}, "structure_from_the_learned_potential": {"cubic_cell_side_angstrom": 13.46, "positions_angstrom": {"As": [[3.328, 11.462, 9.937], [6.674, 3.118, 0.941], [12.177, 1.166, 13.252], [5.673, 4.499, 7.256], [7.79, 10.926, 12.223], [10.573, 0.134, 1.489], [9.411, 3.357, 1.127], [4.892, 7.666, 5.659], [7.628, 8.819, 1.643], [6.39, 7.024, 11.061]], "Sb": [[8.636, 0.813, 5.17], [4.967, 0.974, 4.649], [9.33, 3.859, 9.549], [3.111, 7.292, 9.011], [6.524, 0.307, 9.782], [3.936, 5.295, 13.179], [2.213, 3.895, 4.95], [10.933, 11.079, 4.046]], "Se": [[4.303, 1.321, 10.772], [5.642, 11.373, 9.346], [10.223, 1.553, 8.688], [0.829, 3.848, 12.395], [6.046, 5.359, 1.29], [12.446, 12.578, 2.53], [4.105, 10.425, 3.601], [8.39, 10.404, 6.913], [1.91, 11.125, 4.095], [4.44, 7.713, 12.293], [2.86, 4.717, 9.622], [3.74, 1.953, 1.238], [10.855, 6.965, 11.727], [6.96, 2.426, 3.898], [2.838, 10.505, 7.739], [11.109, 5.249, 4.633], [0.4, 3.982, 6.844], [7.727, 3.219, 7.506], [8.951, 6.367, 12.959], [0.575, 9.484, 3.065], [13.264, 8.223, 4.921], [9.009, 8.761, 5.311], [7.228, 3.073, 11.914], [0.583, 4.728, 10.228], [1.451, 2.222, 1.832], [1.964, 12.535, 13.226], [12.328, 1.23, 9.697], [9.067, 7.155, 8.585], [5.687, 7.476, 8.766], [4.016, 2.651, 6.562], [6.012, 5.582, 5.114], [10.444, 10.998, 7.867], [10.016, 5.655, 1.483], [13.311, 10.576, 9.862], [1.457, 1.511, 4.059], [2.451, 10.237, 13.322], [5.871, 4.61, 10.761], [10.088, 10.972, 13.151], [10.754, 5.584, 8.197], [2.82, 6.748, 6.477], [0.291, 8.573, 11.016], [7.638, 13.308, 12.08], [3.939, 8.077, 3.43], [9.897, 8.558, 10.296], [2.176, 6.151, 1.514], [2.664, 0.287, 9.478], [6.509, 13.09, 6.208], [0.237, 5.708, 0.263], [11.339, 12.5, 6.294], [0.276, 9.378, 13.221], [0.543, 9.881, 7.738], [13.052, 6.183, 3.733], [11.811, 13.124, 11.389], [6.564, 10.79, 0.825], [8.737, 12.362, 3.322], [10.026, 9.367, 1.405], [11.996, 3.296, 5.587], [10.664, 2.187, 2.797], [7.152, 9.35, 3.994], [3.981, 13.122, 0.833], [10.588, 2.785, 12.515]]}}, "structure_relaxed_by_dft": {"cubic_cell_side_angstrom": 13.46, "positions_angstrom": {"As": [[3.205, 11.751, 9.838], [5.497, 3.501, 0.523], [12.269, 1.593, 13.236], [6.285, 4.847, 6.72], [7.192, 10.958, 12.282], [10.697, 0.219, 1.139], [9.223, 3.326, 1.064], [4.974, 7.516, 5.166], [8.01, 8.352, 1.541], [6.205, 7.662, 11.046]], "Sb": [[8.715, 0.833, 4.921], [5.211, 0.631, 5.873], [8.786, 3.247, 8.965], [3.209, 7.688, 8.986], [6.281, 0.705, 10.443], [3.81, 5.309, 12.811], [2.673, 3.758, 5.479], [10.477, 11.031, 3.698]], "Se": [[3.826, 1.477, 11.058], [5.575, 11.869, 9.359], [9.994, 0.936, 8.706], [0.422, 4.092, 12.086], [5.766, 5.859, 0.973], [12.277, 12.466, 2.434], [3.904, 10.401, 3.449], [8.543, 9.527, 7.095], [1.838, 10.766, 4.595], [4.007, 8.215, 11.697], [2.783, 5.123, 9.517], [2.695, 2.198, 1.519], [11.258, 7.266, 11.749], [6.376, 1.671, 3.861], [3.115, 10.815, 7.623], [11.535, 4.823, 4.821], [0.71, 3.936, 7.247], [8.39, 3.737, 6.415], [9.25, 6.309, 12.72], [0.109, 9.53, 3.578], [13.003, 7.905, 5.145], [8.66, 7.785, 5.525], [6.963, 3.506, 12.065], [0.606, 5.617, 10.297], [0.942, 1.998, 3.096], [2.985, 12.311, 13.123], [12.24, 1.257, 9.412], [10.668, 6.544, 8.138], [5.804, 7.75, 8.673], [4.646, 2.991, 7.218], [5.883, 5.356, 4.409], [10.642, 10.528, 7.461], [10.051, 5.618, 1.343], [13.442, 11.094, 9.536], [2.137, 1.195, 4.964], [1.996, 10.361, 0.59], [6.141, 5.172, 10.525], [9.572, 10.434, 12.38], [11.058, 4.533, 9.172], [3.029, 6.752, 6.323], [0.292, 9.171, 10.986], [7.006, 13.304, 12.807], [3.956, 8.12, 3.044], [10.05, 8.07, 9.962], [2.305, 5.561, 1.488], [2.66, 0.588, 9.244], [7.399, 13.225, 6.917], [0.112, 5.326, 0.574], [10.977, 12.349, 5.969], [13.356, 10.194, 13.057], [0.75, 10.264, 7.542], [13.445, 5.871, 3.955], [12.324, 0.025, 11.402], [6.385, 10.044, 0.894], [8.414, 12.458, 3.113], [10.057, 9.656, 1.073], [12.52, 2.949, 5.908], [10.738, 2.217, 2.563], [7.565, 9.095, 3.837], [3.77, 0.128, 1.474], [10.254, 2.671, 12.454]]}}, "notes_on_the_results": {"why_null": "Values of r2scan_gap_ev and hse06_gap_ev that aren't known to be sound are left out."}, "run_times": ["the first learned potential's quench at 0.5 K/ps in LAMMPS, 4 melts to a run, 4 runs (400 atoms): 5,367 to 6,836 s each on 4 vCPUs (AMD EPYC).", "the second learned potential's quench at 0.5 K/ps in LAMMPS, 16 melts to a run: 6,352 s on 16 vCPUs (AMD EPYC).", "the second learned potential's quench of small cells in LAMMPS, 6 cells to a run: 90 s on 8 vCPUs (Intel Xeon).", "r²SCAN-D3 relaxation of the atoms in the DFT code, 6 cells to a run: 436 s on 16 vCPUs (AMD EPYC).", "HSE06 single point, 6 cells to a run: 143 s on 16 vCPUs (AMD EPYC).", "r²SCAN-D3 single point, 6 cells to a run: 176 s on 16 vCPUs (Intel Xeon)."]}